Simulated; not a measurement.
{"material": "Fm-3m BaS(100) on Fmmm Rb₂P₃(011)", "family": "junctions of semiconductors and insulators", "design": {"substrate": "Rb2P3", "film": "BaS", "fit": 1}, "method": "One abrupt interface between two stoichiometric slabs in vacuum, at 0 K, with the film strained to the substrate. Indices are on the axes of each space group's standard setting. Each crystal was relaxed beforehand in r²SCAN+rVV10 in VASP. The learned potential PET-MAD ranked its faces and endings, and with D3 chose the arrangement, and but for magnetic metals and some other magnets set the film's thinning and inner displacements and each slab's far face, which DFT holds as they are. r²SCAN+rVV10 in our DFT code (PAW, 480 eV, dipole correction) relaxed up to 6 Å on each side of the interface, and the same atoms of each slab alone, for up to three pairs of endings. The values are those of the pair with the highest work of separation less the cost of its two cuts, which is the potential's less what the bare slabs gain in DFT. Band edges are those of the unstrained bulk crystals in HSE06, plus any spin–orbit shift from r²SCAN in VASP, lined up by the atoms' potentials in each slab's middle, and followed to the interface along any field there.", "check_against_measurements": {"summary": "The valence offsets were compared with published measurements on 103 pairs, whatever face was measured, and the conduction offsets on 40, many of them derived from measured gaps. They were 0.91 and 0.93 eV off (root mean square). Half of the valence offsets were within 0.38 eV, but 19 missed by over 1 eV, and the worst by 3.9 eV. Sorted afterwards, those with a face that is said to be made neutral by a partly filled plane, or with a warning of a field, did no better than predicting no change, and those with a gap of over 6 eV were about 1.2 eV off. The work and the dipole are unchecked. About a fifth of the library was added after this comparison: most of its magnets, ordered alloys and semimetals, every crystal of over 24 atoms, and those with Pr, Nd or a noble gas.", "properties": {"valence offset": {"bar": "missed, with a mean error in a change of 0.92 eV, against a bar of 0.35 and 1.76 for predicting no change", "least_change_taken_as_resolved": "0.95 eV"}, "conduction offset": {"bar": "missed, with a mean error in a change of 0.70 eV, against a bar of 0.35 and 1.42 for predicting no change", "least_change_taken_as_resolved": "0.95 eV"}}}, "known_limit": "Our DFT code often warns that a k-mesh, which is shifted off Γ, lacks the crystal's symmetry. For 107 bulk crystals with that warning, the HSE06 gaps were within 0.1 eV of VASP's. Its effect on the slabs is untested.", "warnings": ["Nothing tests how far the two crystals would react in time, or whether this interface could be grown. Other faces, endings or oxygen contents can give very different values."], "substrate": {"formula": "Rb2P3", "space_group": "Fmmm", "lattice_lengths_A": [8.96, 9.588, 14.57], "face": "(011)", "cells_in_the_ending": 1, "outer_planes_before_relaxing": "Rb, P at 0.6 Å, P₂ at 1.2 Å, Rb₂ at 1.7 Å", "on_the_relaxed_bare_face": "each element's outermost atom lies at a depth of 0.0 Å for Rb and 0.7 Å for P", "hse06_gap_eV": 1.36, "r2scan_rvv10_gap_without_spin_orbit_coupling_eV": 0.94, "spin_orbit_coupling_included": true, "bare_ionisation_energy_eV": 2.54, "bare_electron_affinity_eV": 1.18}, "film": {"formula": "BaS", "space_group": "Fm-3m", "lattice_lengths_A": [6.388, 6.388, 6.388], "face": "(100)", "cells_in_the_ending": 1, "outer_planes_before_relaxing": "BaS, BaS at 3.2 Å", "on_the_relaxed_bare_face": "each element's outermost atom lies at a depth of 0.0 Å for Ba and 0.0 Å for S", "note": "The lattice lengths are the unstrained crystal's, and the bare levels the strained film's.", "hse06_gap_eV": 3.07, "r2scan_rvv10_gap_without_spin_orbit_coupling_eV": 2.5, "spin_orbit_coupling_included": true, "bare_ionisation_energy_eV": 4.77, "bare_electron_affinity_eV": 1.71}, "fit": "4 cells of BaS(100) on 1 of Rb₂P₃(011), with [01-1] along [01-1], in 78.1 Å² and 108 atoms; the film is strained by −0.8% and −3.5% in the plane and +1.0% along its normal", "values": {"valence_offset_eV": -1.65, "conduction_offset_eV": 0.06, "work_of_separation_J_per_m2": 0.37, "shortest_distance_across_A": 3.18, "interface_dipole_eV": 0.59, "alignment": "between types I and II, as the two conduction edges are nearly level"}, "standard_errors": {}, "definitions": {"valence_offset_eV": "The film's valence edge less the substrate's.", "conduction_offset_eV": "The film's conduction edge less the substrate's.", "work_of_separation_J_per_m2": "The energy to part the interface into two relaxed slabs, with the film still strained.", "shortest_distance_across_A": "The shortest distance between an atom of the substrate and one of the film.", "interface_dipole_eV": "How far joining raises the film's levels against the substrate's, from where a common vacuum level puts them."}, "search": ["the learned potential PET-MAD, with D3's dispersion, relaxed 32 placings of 2 pairs of endings, and has a work of separation of 0.35 J/m² for this one", "Rb₂P₃ ends, before relaxing and in one cell of its face, in Rb, P at 0.6 Å, P₂ at 1.2 Å, Rb₂ at 1.7 Å", "BaS ends, before relaxing and in one cell of its face, in BaS, BaS at 3.2 Å"], "other_endings": ["in the same DFT with Rb₂P₃ ending in Rb, P at 1.1 Å, P₂ at 1.7 Å, Rb₂ at 2.3 Å, which ranks 0.09 J/m² behind: valence offset −1.44 eV, conduction offset +0.27 eV, dipole +0.91 eV and work of separation 0.24 J/m², with a bare ionisation energy of 2.43 eV for Rb₂P₃ and S–Rb nearest across (its joined cell's furthest atom, of Rb, moved 0.34 Å)"], "bonding": "shortest distance across 3.18 Å (S–Rb, the film's atom first); contacts within 1.17 times their covalent radii and 0.7 Å of both atoms' shortest: S–Rb 3.8 per nm² at 3.18–3.77 Å, Ba–P 5.1 per nm² at 3.37–3.57 Å, Ba–Rb 2.6 per nm² at 3.75–3.77 Å", "structure": {"cell_A": [[8.721, 0.0, 0.0], [0.0, 8.96, 0.0], [0.0, 0.0, 56.0]], "symbols": "Rb P P P Rb Rb P P P Rb Rb P P P Rb Rb P P P Rb Rb P P P Rb Rb P P P Rb Rb P P P Rb Rb P P P Rb Rb P P P Rb Rb P P P Rb Rb P P P Rb Rb P P P Rb Ba S Ba S Ba S Ba S Ba S Ba S Ba S Ba S Ba S Ba S Ba S Ba S Ba S Ba S Ba S Ba S Ba S Ba S Ba S Ba S Ba S Ba S Ba S Ba S", "substrate_atoms": 60, "positions_from_the_learned_potential_A": [[4.99, 4.49, 7.04], [2.52, 8.96, 7.79], [3.44, 1.82, 8.36], [3.43, 7.13, 8.38], [0.04, 2.09, 9.07], [0.03, 6.87, 9.06], [5.36, 7.11, 9.3], [5.37, 1.84, 9.28], [6.16, 8.95, 10.1], [3.33, 4.48, 10.69], [3.03, 0.0, 11.24], [0.03, 4.48, 11.67], [0.91, 6.34, 12.34], [0.9, 2.63, 12.35], [6.18, 6.72, 12.91], [6.18, 2.24, 12.91], [2.72, 2.63, 13.5], [2.72, 6.33, 13.5], [3.63, 4.48, 14.1], [0.67, 0.0, 14.66], [0.34, 4.48, 15.17], [6.1, 8.96, 15.73], [7.01, 1.85, 16.33], [7.01, 7.11, 16.33], [3.55, 2.24, 16.92], [3.55, 6.72, 16.92], [0.08, 7.11, 17.51], [0.08, 1.85, 17.51], [0.99, 0.0, 18.11], [6.75, 4.48, 18.67], [6.42, 0.0, 19.17], [3.47, 4.48, 19.73], [4.37, 6.33, 20.33], [4.37, 2.63, 20.33], [0.91, 6.72, 20.92], [0.91, 2.24, 20.92], [6.17, 2.63, 21.51], [6.17, 6.33, 21.51], [7.08, 4.48, 22.11], [4.12, 0.0, 22.67], [3.79, 4.48, 23.18], [0.83, 8.96, 23.74], [1.74, 1.85, 24.34], [1.74, 7.11, 24.34], [7.0, 2.24, 24.93], [7.0, 6.72, 24.93], [3.53, 7.1, 25.53], [3.54, 1.85, 25.53], [4.41, 8.96, 26.18], [1.41, 4.48, 26.57], [1.16, 0.01, 27.16], [6.83, 4.51, 27.71], [7.78, 6.33, 28.29], [7.75, 2.68, 28.31], [4.33, 6.68, 29.05], [4.33, 2.28, 29.04], [0.81, 2.66, 29.51], [0.82, 6.32, 29.51], [1.85, 4.49, 29.84], [7.43, 0.02, 30.15], [4.31, 0.05, 48.96], [2.13, 2.29, 48.95], [2.13, 2.29, 45.79], [4.3, 0.05, 45.8], [4.3, 0.05, 42.56], [2.12, 2.29, 42.56], [2.12, 2.29, 39.33], [4.3, 0.05, 39.33], [4.28, 0.05, 36.11], [2.15, 2.27, 36.03], [2.07, 2.35, 32.72], [4.42, 0.05, 32.07], [8.67, 0.05, 48.96], [6.49, 2.29, 48.95], [6.49, 2.29, 45.79], [8.67, 0.05, 45.8], [8.66, 0.05, 42.56], [6.48, 2.29, 42.56], [6.48, 2.29, 39.33], [8.66, 0.05, 39.33], [8.69, 0.05, 36.13], [6.46, 2.27, 36.12], [6.49, 2.34, 33.03], [8.66, 0.05, 33.03], [4.31, 4.53, 48.96], [2.13, 6.77, 48.95], [2.13, 6.77, 45.79], [4.3, 4.53, 45.8], [4.3, 4.53, 42.56], [2.12, 6.77, 42.56], [2.12, 6.77, 39.33], [4.3, 4.53, 39.33], [4.28, 4.53, 36.09], [2.15, 6.79, 36.03], [2.06, 6.71, 32.72], [4.33, 4.53, 32.91], [8.67, 4.53, 48.96], [6.49, 6.77, 48.95], [6.49, 6.77, 45.79], [8.67, 4.53, 45.8], [8.66, 4.53, 42.56], [6.48, 6.77, 42.56], [6.48, 6.77, 39.33], [8.66, 4.53, 39.33], [8.69, 4.53, 36.15], [6.46, 6.79, 36.13], [6.48, 6.72, 33.05], [8.6, 4.53, 33.11]], "relaxed_positions_A": [[4.99, 4.49, 7.04], [2.52, 8.96, 7.79], [3.44, 1.82, 8.36], [3.43, 7.13, 8.38], [0.04, 2.09, 9.07], [0.03, 6.87, 9.06], [5.36, 7.11, 9.3], [5.37, 1.84, 9.28], [6.16, 8.95, 10.1], [3.33, 4.48, 10.69], [3.03, 0.0, 11.24], [0.03, 4.48, 11.67], [0.91, 6.34, 12.34], [0.9, 2.63, 12.35], [6.18, 6.72, 12.91], [6.18, 2.24, 12.91], [2.72, 2.63, 13.5], [2.72, 6.33, 13.5], [3.63, 4.48, 14.1], [0.67, 0.0, 14.66], [0.34, 4.48, 15.17], [6.1, 8.96, 15.73], [7.01, 1.85, 16.33], [7.01, 7.11, 16.33], [3.55, 2.24, 16.92], [3.55, 6.72, 16.92], [0.08, 7.11, 17.51], [0.08, 1.85, 17.51], [0.99, 0.0, 18.11], [6.75, 4.48, 18.67], [6.42, 0.0, 19.17], [3.47, 4.48, 19.73], [4.37, 6.33, 20.33], [4.37, 2.63, 20.33], [0.91, 6.72, 20.92], [0.91, 2.24, 20.92], [6.17, 2.63, 21.51], [6.17, 6.33, 21.51], [7.08, 4.48, 22.11], [4.12, 0.0, 22.67], [3.79, 4.48, 23.18], [0.83, 8.96, 23.74], [1.74, 1.85, 24.34], [1.74, 7.11, 24.34], [7.0, 2.24, 24.93], [7.0, 6.72, 24.93], [3.53, 7.1, 25.55], [3.53, 1.86, 25.55], [4.44, 8.96, 26.15], [1.36, 4.48, 26.6], [1.16, 0.01, 27.17], [6.74, 4.49, 27.79], [7.75, 6.32, 28.27], [7.74, 2.66, 28.27], [4.29, 6.68, 29.02], [4.28, 2.29, 29.01], [0.73, 2.66, 29.59], [0.74, 6.32, 29.58], [1.82, 4.49, 29.85], [7.43, 0.01, 30.1], [4.33, 0.04, 48.92], [2.15, 2.28, 48.9], [2.15, 2.29, 45.75], [4.33, 0.05, 45.76], [4.33, 0.04, 42.52], [2.15, 2.28, 42.52], [2.15, 2.28, 39.29], [4.33, 0.04, 39.29], [4.31, 0.04, 36.06], [2.17, 2.26, 36.03], [2.09, 2.35, 32.66], [4.46, 0.04, 32.03], [8.69, 0.04, 48.92], [6.51, 2.28, 48.9], [6.51, 2.29, 45.75], [8.69, 0.05, 45.76], [8.69, 0.04, 42.52], [6.51, 2.28, 42.52], [6.51, 2.28, 39.29], [8.69, 0.04, 39.29], [8.71, 0.04, 36.08], [6.48, 2.26, 36.07], [6.55, 2.34, 32.93], [8.7, 0.04, 33.01], [4.33, 4.52, 48.92], [2.15, 6.76, 48.9], [2.15, 6.77, 45.75], [4.33, 4.53, 45.76], [4.33, 4.52, 42.52], [2.15, 6.76, 42.52], [2.15, 6.76, 39.29], [4.33, 4.52, 39.29], [4.31, 4.52, 36.04], [2.17, 6.78, 36.02], [2.09, 6.69, 32.65], [4.38, 4.52, 32.9], [8.69, 4.52, 48.92], [6.51, 6.76, 48.9], [6.51, 6.77, 45.75], [8.69, 4.53, 45.76], [8.69, 4.52, 42.52], [6.51, 6.76, 42.52], [6.51, 6.76, 39.29], [8.69, 4.52, 39.29], [8.71, 4.52, 36.12], [6.48, 6.78, 36.08], [6.55, 6.7, 32.95], [8.65, 4.52, 33.13]], "largest_force_eV_per_A": 0.06}, "run_times": ["structure search with the learned potential PET-MAD and D3 (108 atoms): 260 s on 16 vCPUs (AMD EPYC).", "r²SCAN+rVV10 potentials and edges of a bulk crystal in our DFT code, 2 runs (2 to 10 atoms): 5 to 9 s each on 16 vCPUs (AMD EPYC, Intel Xeon).", "HSE06 band edges of a bulk crystal in our DFT code, 2 runs (2 to 10 atoms): 8 to 11 s each on 16 vCPUs (AMD EPYC).", "r²SCAN+rVV10 relaxation of a slab in our DFT code, 5 runs (48 to 108 atoms): 34 to 265 s each on 16 vCPUs (AMD EPYC, Intel Xeon).", "r²SCAN+rVV10 single point of a slab in our DFT code, 5 runs (48 to 108 atoms): 47 to 176 s each on 16 vCPUs (AMD EPYC, Intel Xeon)."]}